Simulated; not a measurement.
{"material": "Pmc2₁ AlGaN₂(010) [wurtzite (10-10)] on P-3m1 CaMg₂N₂(0001)", "family": "junctions of semiconductors and insulators", "design": {"substrate": "CaMg2N2", "film": "AlGaN2", "fit": 1}, "method": "One abrupt interface between two stoichiometric slabs in vacuum, at 0 K, with the film strained to the substrate. Indices are on the axes of each space group's standard setting. Each crystal was relaxed beforehand in r²SCAN+rVV10 in VASP. The learned potential PET-MAD ranked its faces and endings, and with D3 chose the arrangement, and but for magnetic metals and some other magnets set the film's thinning and inner displacements and each slab's far face, which DFT holds as they are. r²SCAN+rVV10 in our DFT code (PAW, 480 eV, dipole correction) relaxed up to 6 Å on each side of the interface, and the same atoms of each slab alone, for up to three pairs of endings. The values are those of the pair with the highest work of separation less the cost of its two cuts, which is the potential's less what the bare slabs gain in DFT. Band edges are those of the unstrained bulk crystals in HSE06, plus any spin–orbit shift from r²SCAN in VASP, lined up by the atoms' potentials in each slab's middle, and followed to the interface along any field there.", "check_against_measurements": {"summary": "The valence offsets were compared with published measurements on 103 pairs, whatever face was measured, and the conduction offsets on 40, many of them derived from measured gaps. They were 0.91 and 0.93 eV off (root mean square). Half of the valence offsets were within 0.38 eV, but 19 missed by over 1 eV, and the worst by 3.9 eV. Sorted afterwards, those with a face that is said to be made neutral by a partly filled plane, or with a warning of a field, did no better than predicting no change, and those with a gap of over 6 eV were about 1.2 eV off. The work and the dipole are unchecked. About a fifth of the library was added after this comparison: most of its magnets, ordered alloys and semimetals, every crystal of over 24 atoms, and those with Pr, Nd or a noble gas.", "properties": {"valence offset": {"bar": "missed, with a mean error in a change of 0.92 eV, against a bar of 0.35 and 1.76 for predicting no change", "least_change_taken_as_resolved": "0.95 eV"}, "conduction offset": {"bar": "missed, with a mean error in a change of 0.70 eV, against a bar of 0.35 and 1.42 for predicting no change", "least_change_taken_as_resolved": "0.95 eV"}}}, "warnings": ["Under this face, AlGaN₂'s ordered cell has planes with unlike shares of Ga and Al, where a random alloy's are alike. So its bare levels and the values belong to this ordering and ending, and needn't be the alloy's.", "AlGaN₂ is a small ordered cell, which stands for a crystal whose mixed atoms are usually disordered. Its gap and band edges may differ from a random one's by a few tenths of an eV.", "Nothing tests how far the two crystals would react in time, or whether this interface could be grown. Other faces, endings or oxygen contents can give very different values."], "substrate": {"formula": "CaMg2N2", "space_group": "P-3m1", "lattice_lengths_A": [3.523, 3.523, 6.041], "face": "(0001)", "cells_in_the_ending": 1, "outer_planes_before_relaxing": "Mg, N at 0.6 Å, Ca at 2.2 Å", "on_the_relaxed_bare_face": "each element's outermost atom lies at a depth of 0.0 Å for Mg, 0.6 Å for N and 2.2 Å for Ca", "hse06_gap_eV": 3.31, "r2scan_rvv10_gap_without_spin_orbit_coupling_eV": 2.78, "spin_orbit_coupling_included": false, "bare_ionisation_energy_eV": 3.78, "bare_electron_affinity_eV": 0.47}, "film": {"formula": "AlGaN2", "space_group": "Pmc2_1", "lattice_lengths_A": [3.141, 5.435, 5.088], "face": "(010)", "cells_in_the_ending": 1, "outer_planes_before_relaxing": "GaN, AlN at 0.9 Å, AlN at 2.7 Å", "on_the_relaxed_bare_face": "each element's outermost atom lies at a depth of 0.0 Å for N, 0.2 Å for Ga and 0.8 Å for Al", "note": "The lattice lengths are the unstrained crystal's, and the bare levels the strained film's.", "hse06_gap_eV": 4.39, "r2scan_rvv10_gap_without_spin_orbit_coupling_eV": 3.55, "spin_orbit_coupling_included": true, "bare_ionisation_energy_eV": 6.92, "bare_electron_affinity_eV": 2.53}, "fit": "2 cells of AlGaN₂(010) on 3 of CaMg₂N₂(0001), with [101] along [1-100], in 32.2 Å² and 109 atoms; the film is strained by +3.9% and −2.9% in the plane and +0.1% along its normal", "values": {"valence_offset_eV": -1.26, "conduction_offset_eV": -0.18, "work_of_separation_J_per_m2": 1.63, "shortest_distance_across_A": 1.98, "interface_dipole_eV": 1.88, "alignment": "staggered (type II), with the lower conduction edge in AlGaN₂ and the higher valence edge in CaMg₂N₂"}, "standard_errors": {}, "definitions": {"valence_offset_eV": "The film's valence edge less the substrate's.", "conduction_offset_eV": "The film's conduction edge less the substrate's.", "work_of_separation_J_per_m2": "The energy to part the interface into two relaxed slabs, with the film still strained.", "shortest_distance_across_A": "The shortest distance between an atom of the substrate and one of the film.", "interface_dipole_eV": "How far joining raises the film's levels against the substrate's, from where a common vacuum level puts them."}, "search": ["the learned potential PET-MAD, with D3's dispersion, relaxed 32 placings, and has a work of separation of 1.80 J/m² for this one", "CaMg₂N₂ ends, before relaxing and in one cell of its face, in Mg, N at 0.6 Å, Ca at 2.2 Å", "AlGaN₂ ends, before relaxing and in one cell of its face, in GaN, AlN at 0.9 Å, AlN at 2.7 Å", "AlGaN₂'s indices are on its ordered cell's axes, and its (010) is the (10-10) face of its parent wurtzite"], "other_endings": [], "bonding": "shortest distance across 1.98 Å (Ga–N, the film's atom first); contacts within 1.17 times their covalent radii and 0.7 Å of both atoms' shortest: Ga–N 3.1 per nm² at 1.98 Å, N–Mg 6.2 per nm² at 2.13–2.21 Å, Ga–Mg 6.2 per nm² at 2.63–2.81 Å", "structure": {"cell_A": [[0.0, 6.102, 0.0], [-5.285, -3.051, 0.0], [0.0, 0.0, 51.84]], "symbols": "Mg N Ca N Mg Mg N Ca N Mg Mg N Ca N Mg Mg N Ca N Mg Mg N Ca N Mg Mg N Ca N Mg Mg N Ca N Mg Mg N Ca N Mg Mg N Ca N Mg Ga N Al N N Al N Ga Ga N Al N N Al N Ga Ga N Al N N Al N Ga Ga N Al N N Al N Ga Ga N Al N N Al N Ga Ga N Al N N Al N Ga Ga N Al N N Al N Ga Ga N Al N N Al N Ga", "substrate_atoms": 45, "positions_from_the_learned_potential_A": [[-1.76, 1.02, 6.65], [-3.52, 2.04, 7.24], [-3.52, 0.0, 8.84], [-1.76, 1.02, 10.47], [-3.52, 2.03, 11.01], [-1.76, 1.02, 12.7], [-3.52, 2.03, 13.26], [-3.52, -0.0, 14.88], [-1.76, 1.02, 16.49], [-3.52, 2.03, 17.05], [-1.78, 0.99, 18.74], [-3.53, 2.05, 19.27], [-3.53, -0.0, 21.04], [-1.75, 0.97, 22.3], [-3.33, 2.24, 23.31], [-3.52, -2.03, 6.65], [-5.28, -1.02, 7.24], [-5.28, -3.05, 8.84], [-3.52, 4.07, 10.47], [-5.28, -1.02, 11.01], [-3.52, -2.03, 12.7], [-0.0, 2.03, 13.26], [0.0, 0.0, 14.88], [-3.52, -2.03, 16.49], [-0.0, 2.03, 17.05], [-3.52, -2.0, 18.74], [-0.01, 2.04, 19.28], [-5.25, -2.91, 20.87], [-3.48, 4.08, 22.31], [-0.11, 1.79, 23.38], [-5.28, 1.02, 6.65], [-1.76, -1.02, 7.24], [-1.75, 3.06, 8.84], [-5.28, 1.02, 10.47], [-1.76, 5.09, 11.01], [-0.0, 4.07, 12.7], [-1.76, 5.09, 13.26], [-1.76, 3.05, 14.88], [-0.0, 4.07, 16.49], [-1.76, 5.09, 17.05], [-5.28, 1.02, 18.75], [-1.74, 5.07, 19.28], [-1.86, 2.95, 20.84], [-5.17, 0.93, 23.29], [-1.74, 5.04, 23.02], [-3.2, 3.48, 44.97], [-2.3, -1.06, 45.19], [-0.66, 4.83, 44.42], [-4.98, -2.66, 44.32], [-1.01, 4.22, 42.59], [-1.97, 2.57, 42.5], [-0.98, 1.22, 41.66], [-1.98, -0.51, 41.65], [-3.3, 3.32, 39.82], [-2.3, -1.06, 39.8], [-0.66, 4.84, 38.9], [-4.98, -2.65, 38.86], [-1.01, 4.21, 37.16], [-1.98, 2.55, 37.11], [-0.98, 1.23, 36.22], [-1.97, -0.5, 36.2], [-3.3, 3.32, 34.38], [-2.3, -1.06, 34.36], [-0.66, 4.84, 33.46], [-4.98, -2.65, 33.42], [-1.01, 4.21, 31.72], [-1.98, 2.55, 31.67], [-0.98, 1.23, 30.78], [-1.97, -0.5, 30.76], [-3.28, 3.31, 28.95], [-2.31, -1.04, 28.9], [-0.64, 4.85, 28.07], [-4.96, -2.65, 27.99], [-1.04, 4.25, 26.3], [-1.98, 2.57, 26.21], [-0.89, 1.28, 25.37], [-1.89, -0.26, 25.71], [-0.55, 1.96, 44.97], [-4.94, 0.46, 45.19], [-3.3, 0.25, 44.42], [-2.34, 1.92, 44.32], [-3.65, -0.35, 42.59], [-4.61, -2.01, 42.5], [-3.62, 2.75, 41.66], [-4.62, 1.01, 41.65], [-0.65, 1.79, 39.82], [-4.94, 0.47, 39.8], [-3.3, 0.26, 38.9], [-2.33, 1.92, 38.86], [-3.66, -0.36, 37.16], [-4.62, -2.03, 37.11], [-3.62, 2.76, 36.22], [-4.62, 1.03, 36.2], [-0.65, 1.79, 34.38], [-4.94, 0.47, 34.36], [-3.3, 0.26, 33.46], [-2.33, 1.92, 33.42], [-3.66, -0.36, 31.72], [-4.62, -2.03, 31.67], [-3.62, 2.76, 30.78], [-4.62, 1.03, 30.76], [-0.65, 1.78, 28.94], [-4.95, 0.46, 28.93], [-3.33, 0.29, 28.05], [-2.32, 1.93, 27.98], [-3.7, -0.33, 26.23], [-4.54, -2.07, 26.21], [-3.6, 2.69, 25.35], [-4.71, 1.08, 25.21]], "relaxed_positions_A": [[-1.76, 1.02, 6.65], [-3.52, 2.04, 7.24], [-3.52, 0.0, 8.84], [-1.76, 1.02, 10.47], [-3.52, 2.03, 11.01], [-1.76, 1.02, 12.7], [-3.52, 2.03, 13.26], [-3.52, 0.0, 14.88], [-1.76, 1.02, 16.49], [-3.52, 2.03, 17.05], [-1.78, 0.99, 18.74], [-3.53, 2.04, 19.3], [-3.52, -0.01, 21.03], [-1.75, 0.96, 22.34], [-3.33, 2.24, 23.32], [-3.52, -2.03, 6.65], [-5.28, -1.02, 7.24], [-5.28, -3.05, 8.84], [-3.52, 4.07, 10.47], [-5.28, -1.02, 11.01], [-3.52, -2.03, 12.7], [0.0, 2.03, 13.26], [0.0, 0.0, 14.88], [-3.52, -2.03, 16.49], [0.0, 2.03, 17.05], [-3.52, -2.01, 18.74], [-0.01, 2.04, 19.3], [-5.25, -2.91, 20.88], [-3.48, 4.07, 22.33], [-0.1, 1.8, 23.4], [-5.28, 1.02, 6.65], [-1.76, -1.02, 7.24], [-1.75, 3.06, 8.84], [-5.28, 1.02, 10.47], [-1.76, 5.09, 11.01], [0.0, 4.07, 12.7], [-1.76, 5.09, 13.26], [-1.76, 3.05, 14.88], [0.0, 4.07, 16.49], [-1.76, 5.09, 17.05], [-5.28, 1.02, 18.76], [-1.75, 5.07, 19.31], [-1.86, 2.95, 20.85], [-5.18, 0.94, 23.33], [-1.74, 5.03, 23.04], [-3.17, 3.5, 45.01], [-2.27, -1.04, 45.23], [-0.63, 4.85, 44.46], [-4.95, -2.63, 44.36], [-0.99, 4.24, 42.63], [-1.94, 2.59, 42.54], [-0.96, 1.24, 41.7], [-1.96, -0.49, 41.69], [-3.27, 3.34, 39.86], [-2.27, -1.04, 39.84], [-0.63, 4.86, 38.95], [-4.95, -2.63, 38.9], [-0.99, 4.23, 37.2], [-1.95, 2.57, 37.15], [-0.95, 1.25, 36.26], [-1.95, -0.48, 36.24], [-3.27, 3.34, 34.42], [-2.27, -1.04, 34.4], [-0.63, 4.86, 33.51], [-4.95, -2.63, 33.46], [-0.99, 4.23, 31.76], [-1.95, 2.57, 31.71], [-0.95, 1.25, 30.82], [-1.95, -0.48, 30.8], [-3.26, 3.33, 28.98], [-2.28, -1.02, 28.96], [-0.62, 4.86, 28.1], [-4.93, -2.63, 28.03], [-1.04, 4.27, 26.34], [-1.97, 2.58, 26.24], [-0.87, 1.3, 25.41], [-1.87, -0.25, 25.72], [-0.53, 1.98, 45.01], [-4.92, 0.48, 45.23], [-3.28, 0.27, 44.46], [-2.31, 1.94, 44.36], [-3.63, -0.33, 42.63], [-4.58, -1.99, 42.54], [-3.6, 2.77, 41.7], [-4.6, 1.04, 41.69], [-0.63, 1.81, 39.86], [-4.92, 0.49, 39.84], [-3.27, 0.28, 38.95], [-2.31, 1.95, 38.9], [-3.63, -0.34, 37.2], [-4.59, -2.01, 37.15], [-3.59, 2.78, 36.26], [-4.59, 1.05, 36.24], [-0.63, 1.81, 34.42], [-4.92, 0.49, 34.4], [-3.27, 0.28, 33.51], [-2.31, 1.95, 33.46], [-3.63, -0.34, 31.76], [-4.59, -2.01, 31.71], [-3.59, 2.78, 30.82], [-4.59, 1.05, 30.8], [-0.63, 1.79, 28.97], [-4.93, 0.48, 28.97], [-3.31, 0.3, 28.07], [-2.3, 1.94, 28.03], [-3.67, -0.32, 26.27], [-4.52, -2.06, 26.24], [-3.59, 2.69, 25.38], [-4.71, 1.08, 25.24]], "largest_force_eV_per_A": 0.047}, "run_times": ["structure search with the learned potential PET-MAD and D3 (109 atoms): 169 s on 16 vCPUs (Intel Xeon).", "r²SCAN+rVV10 potentials and edges of a bulk crystal in our DFT code, 2 runs (5 to 8 atoms): 5 s each on 16 vCPUs (AMD EPYC).", "HSE06 band edges of a bulk crystal in our DFT code, 2 runs (5 to 8 atoms): 5 to 7 s each on 16 vCPUs (AMD EPYC).", "r²SCAN+rVV10 relaxation of a slab in our DFT code, 3 runs (45 to 109 atoms): 64 to 315 s each on 16 vCPUs (AMD EPYC).", "r²SCAN+rVV10 single point of a slab in our DFT code, 3 runs (45 to 109 atoms): 17 to 79 s each on 16 vCPUs (AMD EPYC)."]}